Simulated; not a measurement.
{"formula": "MnAt2", "space_group": "P-3m1", "property": "magnetic ground state among collinear orders", "method": {"name": "r²SCAN+rVV10", "program": "dft", "known_error": "On insulators without a U in our tests, it told rightly whether a magnet has a net moment or is an antiferromagnet in 124 of 135, missed measured ordered moments by 0.4 μB on average, and gave an order to 9 of 22 that really have none."}, "notes": ["The moments are spins alone, and a site's is that within a sphere whose radius is about 0.4 of its atom's shortest bond.", "The values with spin–orbit coupling rest on a further run, with no atom moved and the spins started along c. All the others leave it out.", "Nearly all the compounds of At from which the hull is built are copies of like elements' compounds, so a missing competing phase is likelier than usual.", "Spin–orbit coupling, left out unless a result names it, is strong in At. In our r²SCAN tests it raised four astatides' formation energies by 0.2 eV per At atom, lowered KAtF₄'s by as much, and narrowed the astatides' gaps by up to 0.9 eV.", "Without a U, the gap in r²SCAN+rVV10 of a compound with moments on an open d shell can be several times too narrow.", "With spin–orbit coupling a gap in r²SCAN+rVV10 is usually too narrow, so it needn't be nearer the real one than the gap without.", "The nearest spins form triangles, whose three spins can't all be opposed. So a non-collinear order, which this search leaves out, may be lower."], "caution": "Some of these results are doubtful; see the notes after them.", "structure": {"cell": {"a": 4.228, "c": 7.009}, "sites": [["Mn", "1a", 0, 0, 0], ["At", "2d", "1/3", "2/3", 0.2465]], "relaxed_in": "r²SCAN+rVV10", "starting_structure": "a guess, made by putting other elements into another crystal's structure, with its cell estimated from like compounds, by learned potentials and a fit to DFT's volumes"}, "values": {"magnetic_order": "antiferromagnetic", "kind_of_order_is_decided_in_this_method": true, "net_moment_μB_per_formula_unit": 0.0, "site_moments_μB": {"Mn": [4.56, -4.56]}, "with_spin_orbit": {"sizes_of_spin_moments_μB": {"Mn": 4.54}}, "without_it_on_the_same_k_points": {"sizes_of_spin_moments_μB": {"Mn": 4.56}}, "list_of_orders": [{"order": "the ground state's order (spins opposed in 2/3 of the Mn–Mn pairs at 4.24 Å, none at 7.01 Å and 1/3 at 7.34 Å)", "energy_meV_per_magnetic_atom": -5.6}, {"order": "spins opposed in 2/3 of the Mn–Mn pairs at 4.24 Å, all at 7.01 Å and 1/3 at 7.34 Å", "energy_meV_per_magnetic_atom": -5.6}, {"order": "spins opposed in 2/3 of the Mn–Mn pairs at 4.24 Å, none at 7.01 Å and 2/3 at 7.34 Å", "energy_meV_per_magnetic_atom": -4.5}, {"order": "spins opposed in none of the Mn–Mn pairs at 4.24 Å, all at 7.01 Å and none at 7.34 Å", "energy_meV_per_magnetic_atom": -4.5}, {"order": "parallel spins", "energy_meV_per_magnetic_atom": 0}]}, "ground_state": {"method": "r²SCAN+rVV10", "program": "dft", "energy_above_hull_meV_per_atom": 0}, "notes_on_the_results": {"notes": ["By their coarse meshes of k-points, the list's energies can be several meV off.", "Spins are opposed in 2/3 of the Mn–Mn pairs at 4.23 Å. The spins form (110) layers 2.1 Å apart, two up and two down.", "This is the lowest state found from six collinear starts. The list's distances and energies, per Mn, are from rougher runs with fewer k-points, on the structure relaxed from parallel spins. With the two compared states relaxed and with the full k-points, this state lies 5.7 meV per Mn below parallel spins. The list leaves out further states, from −3.4 up."]}}